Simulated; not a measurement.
{"material": "amorphous Ge₁₂Sb₁₂Se₇₆", "family": "chalcogenide glasses", "design": {"Ge": 12, "As": 0, "Sb": 12, "Si": 0, "Ga": 0, "chalcogens": {"Se": 100}}, "nominal_atomic_percent": {"Ge": 12, "Sb": 12, "Se": 76.0}, "method": "One small cell of this glass. Two learned potentials were used, both NEPs fitted to r²SCAN-D3. The second is the first, fitted further with 1,739 structures of Sb with S, Se or Te. The second quenched this cell from the melt, at the density of its own larger glasses. The first's quench, which is also among the runs, only gave the glass's own record its density. r²SCAN-D3 in the DFT code relaxed the atoms without spin, with the volume held, and HSE06 was run on the result. A gap lies between a cell's highest filled and lowest empty levels at Γ. The gap without tail states leaves about four orbitals per hundred atoms out of each band. The formation energy is from the elements' crystals, with no correction. The quench is many orders of magnitude faster than any real melt's, and the glass has no hydrogen or pores, so a deposited film may be denser or lighter. This composition may crystallise or unmix when it is really melted. The potentials' structures are approximate, which can leave the gaps a little too narrow, and the second's haven't been compared with measurements.", "check_against_measurements": "None of these values has been checked against measurements.", "atoms_in_the_cell": {"Ge": 9, "Sb": 10, "Se": 61}, "shows_crystalline_order": false, "formation_energy_ev_per_atom": -0.098, "r2scan_gap_ev": null, "r2scan_gap_without_tail_states_ev": 1.779, "hse06_gap_ev": null, "hse06_gap_without_tail_states_ev": 2.354, "relaxation": {"converged": true, "largest_force_left_ev_per_angstrom": 0.041}, "structure_from_the_learned_potential": {"cubic_cell_side_angstrom": 13.77, "positions_angstrom": {"Ge": [[12.351, 6.343, 11.063], [12.593, 4.783, 3.932], [6.185, 13.611, 3.448], [8.143, 11.741, 11.471], [13.563, 11.843, 8.351], [0.712, 12.809, 0.664], [6.39, 2.789, 1.558], [0.584, 0.042, 11.467], [10.481, 7.637, 4.516]], "Sb": [[9.532, 4.261, 6.997], [5.096, 11.622, 9.193], [11.893, 1.546, 1.993], [10.484, 12.977, 7.783], [13.361, 6.436, 7.969], [7.829, 1.445, 9.863], [1.159, 2.752, 8.527], [7.365, 6.822, 9.027], [1.502, 9.145, 13.171], [12.304, 6.728, 0.485]], "Se": [[1.302, 10.859, 5.13], [6.095, 6.333, 1.141], [7.727, 0.857, 1.933], [2.269, 7.128, 0.916], [3.588, 2.127, 9.367], [9.524, 10.135, 12.57], [10.036, 10.932, 6.15], [4.09, 0.98, 3.39], [6.74, 8.481, 7.103], [5.188, 13.425, 11.085], [3.684, 8.179, 9.257], [5.006, 10.392, 4.633], [13.47, 2.042, 10.595], [12.159, 9.113, 3.639], [5.858, 3.921, 11.947], [0.584, 9.907, 7.15], [10.431, 5.553, 3.34], [6.125, 1.571, 6.66], [7.088, 7.145, 5.194], [9.761, 12.067, 4.106], [4.079, 0.714, 7.543], [11.857, 4.805, 9.344], [6.192, 12.1, 12.782], [3.849, 6.342, 4.14], [5.712, 11.405, 2.639], [8.842, 2.707, 4.981], [10.785, 10.685, 2.514], [7.89, 9.423, 0.322], [7.644, 10.971, 9.285], [10.636, 7.353, 6.807], [13.457, 3.626, 2.057], [5.013, 3.137, 3.46], [4.318, 9.764, 10.885], [2.081, 0.561, 13.24], [4.91, 2.427, 13.492], [12.87, 13.57, 6.908], [12.767, 12.578, 12.796], [7.045, 13.392, 5.683], [6.914, 7.553, 13.057], [1.601, 12.392, 9.829], [13.081, 8.211, 9.837], [11.556, 11.361, 9.515], [4.959, 6.354, 9.963], [3.414, 11.791, 5.667], [0.223, 6.636, 4.394], [1.693, 5.206, 9.079], [10.013, 2.246, 8.663], [8.362, 8.53, 3.822], [13.671, 13.595, 2.756], [8.095, 3.301, 11.72], [11.004, 1.79, 4.696], [7.778, 4.724, 1.342], [2.013, 10.912, 1.243], [7.082, 4.567, 7.81], [0.216, 5.632, 12.59], [2.011, 5.256, 5.152], [12.543, 3.29, 5.792], [12.752, 9.206, 13.655], [3.069, 8.16, 2.882], [9.353, 13.767, 11.419], [10.444, 6.533, 12.436]]}}, "structure_relaxed_by_dft": {"cubic_cell_side_angstrom": 13.77, "positions_angstrom": {"Ge": [[12.518, 6.132, 11.577], [12.605, 5.314, 4.28], [6.047, 0.035, 3.262], [8.502, 11.558, 10.948], [13.45, 11.443, 8.324], [0.891, 13.207, 0.812], [6.19, 3.079, 1.336], [0.405, 0.055, 11.525], [9.838, 7.471, 5.338]], "Sb": [[8.563, 4.051, 6.514], [5.258, 11.009, 8.954], [12.283, 2.124, 2.152], [10.421, 12.68, 7.492], [12.79, 5.996, 8.291], [8.151, 1.515, 9.746], [0.902, 2.476, 8.555], [6.629, 6.354, 9.15], [1.975, 10.217, 13.115], [13.658, 7.141, 0.644]], "Se": [[1.464, 10.273, 5.266], [6.506, 6.678, 1.473], [7.471, 1.007, 1.599], [3.222, 8.056, 0.185], [3.239, 1.856, 9.522], [9.839, 9.916, 12.088], [9.298, 12.034, 5.145], [3.921, 0.636, 2.432], [5.238, 7.652, 7.312], [5.402, 13.065, 10.551], [3.356, 7.921, 10.182], [5.194, 11.046, 5.203], [13.145, 1.971, 10.665], [11.638, 9.031, 5.533], [7.184, 4.442, 12.028], [1.223, 9.74, 7.532], [10.493, 6.097, 3.496], [4.248, 1.565, 5.98], [6.274, 6.957, 5.318], [11.038, 12.003, 3.619], [3.476, 0.255, 7.796], [11.401, 4.69, 10.074], [6.556, 11.947, 12.285], [3.165, 6.085, 2.9], [6.067, 11.43, 3.048], [9.276, 1.99, 3.398], [11.377, 9.69, 3.271], [8.497, 9.602, 0.193], [7.86, 10.732, 8.781], [9.558, 6.356, 7.403], [13.716, 4.284, 2.493], [4.256, 2.942, 2.745], [4.88, 9.529, 11.052], [2.308, 0.426, 12.929], [5.356, 3.243, 12.883], [12.904, 13.113, 6.76], [12.704, 13.011, 13.234], [6.471, 1.028, 5.43], [7.063, 7.768, 13.289], [1.197, 12.099, 10.046], [13.045, 7.915, 10.049], [11.309, 10.529, 8.783], [4.538, 5.952, 10.678], [3.04, 12.005, 5.209], [0.283, 7.064, 5.044], [1.372, 4.977, 8.861], [9.925, 2.362, 7.996], [7.834, 8.605, 4.721], [0.46, 0.556, 2.833], [8.852, 2.813, 11.878], [11.371, 1.898, 4.609], [7.797, 4.701, 1.96], [1.886, 11.26, 1.716], [6.434, 4.036, 8.009], [0.802, 5.521, 12.591], [2.363, 5.939, 5.076], [12.292, 3.727, 6.019], [13.329, 9.356, 13.081], [3.721, 8.376, 2.461], [9.837, 13.527, 10.754], [11.232, 6.603, 13.498]]}}, "notes_on_the_results": {"why_null": "Values of r2scan_gap_ev and hse06_gap_ev that aren't known to be sound are left out."}, "run_times": ["the first learned potential's quench at 0.5 K/ps in LAMMPS, 4 melts to a run, 4 runs (400 atoms): 5,148 to 5,183 s each on 4 vCPUs (AMD EPYC).", "the second learned potential's quench at 0.5 K/ps in LAMMPS, 16 melts to a run: 5,697 s on 16 vCPUs (AMD EPYC).", "the second learned potential's quench of small cells in LAMMPS, 6 cells to a run: 93 s on 8 vCPUs (Intel Xeon).", "r²SCAN-D3 relaxation of the atoms in the DFT code, 6 cells to a run: 1,415 s on 16 vCPUs (Intel Xeon).", "HSE06 single point, 6 cells to a run: 190 s on 16 vCPUs (Intel Xeon).", "r²SCAN-D3 single point, 6 cells to a run: 104 s on 16 vCPUs (AMD EPYC)."]}